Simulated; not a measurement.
{"series": "Clusters of 6 atoms on hydroxylated monoclinic HfO₂(-111), with 2.3 terminal OH and 2.3 bridging OH per nm²", "what_changes": "the metal", "about": "These values are gathered from the members' own records, and the series may have further members that aren't given here. A pair of members is compared in the methods that have both. The methods disagree on it if two put it in opposite orders, each by more than any stated margin, and it's otherwise too close to tell if one is within that margin. Signs are counted likewise. A percentage is null where the mean size is within the margin. Agreement between methods doesn't show that they're right.", "quantities": [{"quantity": "heaped less flat, for the whole cluster (positive if flat is lower), in eV", "methods_and_checks": ["Slab DFT in our DFT code, on the lowest flat and heaped clusters that a search with learned potentials and DFT found. Each semilocal method relaxed those, and any hybrid's or VASP's values are single points. A positive binding is a gain. One that breaks or much stretches a bond of the slab counts as reacted, and is used only where no other was found, or where most clusters react. A cluster is heaped if an atom sits on top of others, or stands over 1.2 Å above one and clearly further from the slab, so an upright one counts. Any other is called flat, and can be tilted, puckered or even three-dimensional. Either may be a saddle. This method missed our own marks against measurements. In r²SCAN+rVV10, dimers' binding on metals had a median error of 47% (0.09 eV; always guessing the measured median gives 34%), too strong in 6 of 14, with the right sign in 10 of 11 changes over 0.1 eV. Lone atoms' binding, nearly all on metals, had a median error of 26% (0.53 eV; always guessing the measured median gives 15%), too strong in 21 of 26, with the right sign in 48 of 62 changes over 0.1 eV. Whether the flat cluster of six is the lower gave the observed wetting in 50 of 59 pairs, and wrongly said 'wets' in 9 and 'does not wet' in 0, while guessing that metals alone are wetted gets 50. No nitride, silica or passivated face was among these. The search can miss a form's lowest cluster, and the slab, its mesh or a sheet's cell can be too small. A search of twice the effort from another seed, on 25 random pairs whose surface mostly stays intact, ended over 0.1 eV lower for 8 of 129 structures and as much higher for 1 (by at most 1.2 eV, or 11% of that one's binding against free atoms). It found 6 forms that the first hadn't, and missed 3. With a denser mesh (and a metal one layer thicker) or a wider sheet, the binding per atom of 12 clusters of four against free atoms moved by at most 0.09 eV (2%). Heaped less flat moved by at most 0.11 eV (10% of its mean size), but for one case whose new search missed the lowest heap, by 2.0 eV."], "members": [{"member": "Ag", "r²SCAN+rVV10": -0.3, "PBEsol": -0.39, "rev-vdW-DF2": -0.35, "HSE06+D3(BJ)": -0.24}, {"member": "Al", "note": "Its flat form's atoms differ in height by 0.9 Å, so that form isn't a level layer. A reacted structure lies 0.8 eV lower in r²SCAN+rVV10. Its own record lists doubts.", "r²SCAN+rVV10": -0.65, "PBEsol": -0.39, "rev-vdW-DF2": -0.48, "HSE06+D3(BJ)": -0.61}, {"member": "Au", "note": "Its flat form's atoms differ in height by 1.0 Å, so that form isn't a level layer. A reacted structure lies 0.6 eV lower in r²SCAN+rVV10. Its own record lists doubts.", "r²SCAN+rVV10": 0.13, "PBEsol": -0.02, "rev-vdW-DF2": 0.02, "HSE06+D3(BJ)": 0.08}, {"member": "Bi", "r²SCAN+rVV10": -1.48, "PBEsol": -1.73, "rev-vdW-DF2": -1.46, "HSE06+D3(BJ)": -1.35}, {"member": "Co", "note": "A reacted structure lies 0.8 eV lower in r²SCAN+rVV10. Its own record lists doubts.", "r²SCAN+rVV10": -0.43, "PBEsol": -0.63, "rev-vdW-DF2": -0.69, "HSE06+D3(BJ)": -0.27}, {"member": "Cu", "note": "Its own record lists doubts.", "r²SCAN+rVV10": 0.03, "PBEsol": -0.07, "rev-vdW-DF2": -0.05}, {"member": "Fe", "note": "Its flat form's atoms differ in height by 0.9 Å, so that form isn't a level layer. A reacted structure lies 0.5 eV lower in r²SCAN+rVV10. Its own record lists doubts.", "r²SCAN+rVV10": -1.41, "PBEsol": -1.66, "rev-vdW-DF2": -1.65, "HSE06+D3(BJ)": -0.97}, {"member": "In", "note": "Its flat form's atoms differ in height by 1.1 Å, so that form isn't a level layer.", "r²SCAN+rVV10": -0.44, "PBEsol": -0.45, "rev-vdW-DF2": -0.48, "HSE06+D3(BJ)": -0.41}, {"member": "Mg", "note": "Its flat form's atoms differ in height by 0.9 Å, so that form isn't a level layer. Its own record lists doubts.", "r²SCAN+rVV10": -0.25, "PBEsol": -0.37, "rev-vdW-DF2": -0.27, "HSE06+D3(BJ)": -0.27}, {"member": "Mn", "note": "Its flat form's atoms differ in height by 0.9 Å, so that form isn't a level layer. A reacted structure lies 0.8 eV lower in r²SCAN+rVV10. Its own record lists doubts.", "r²SCAN+rVV10": -0.67, "PBEsol": -0.36, "HSE06+D3(BJ)": -0.3}, {"member": "Mo", "note": "Its flat form's atoms differ in height by 0.9 Å, so that form isn't a level layer. A reacted structure lies 1.1 eV lower in r²SCAN+rVV10. Its own record lists doubts.", "r²SCAN+rVV10": -2.24, "rev-vdW-DF2": -2.22, "HSE06+D3(BJ)": -1.86}, {"member": "Nb", "note": "Its flat form's atoms differ in height by 1.2 Å, so that form isn't a level layer. A reacted structure lies 1.8 eV lower in r²SCAN+rVV10. Its own record lists doubts.", "r²SCAN+rVV10": -1.19, "rev-vdW-DF2": -1.34, "HSE06+D3(BJ)": -1.15}, {"member": "Ni", "note": "Its own record lists doubts.", "r²SCAN+rVV10": -0.83, "PBEsol": -0.89, "rev-vdW-DF2": -0.95, "HSE06+D3(BJ)": -0.58}, {"member": "Pd", "note": "Its own record lists doubts.", "r²SCAN+rVV10": -1.29, "rev-vdW-DF2": -1.37, "HSE06+D3(BJ)": -1.64}, {"member": "Pt", "note": "Its flat form's atoms differ in height by 1.1 Å, so that form isn't a level layer. Its own record lists doubts.", "r²SCAN+rVV10": -0.69, "rev-vdW-DF2": -0.62, "HSE06+D3(BJ)": -0.79}, {"member": "Rh", "note": "Its own record lists doubts.", "r²SCAN+rVV10": -1.76, "rev-vdW-DF2": -2.06, "HSE06+D3(BJ)": -1.55}, {"member": "Ru", "note": "Its flat form's atoms differ in height by 0.9 Å, so that form isn't a level layer. A reacted structure lies 0.4 eV lower in r²SCAN+rVV10. Its own record lists doubts.", "r²SCAN+rVV10": -3.13, "rev-vdW-DF2": -3.58, "HSE06+D3(BJ)": -2.56}, {"member": "Sb", "r²SCAN+rVV10": -1.6, "rev-vdW-DF2": -1.63, "HSE06+D3(BJ)": -1.44}, {"member": "W", "note": "Its flat form's atoms differ in height by 0.9 Å, so that form isn't a level layer. A reacted structure lies 1.5 eV lower in r²SCAN+rVV10. Its own record lists doubts.", "r²SCAN+rVV10": -2.9, "PBEsol": -3.01, "rev-vdW-DF2": -2.79, "HSE06+D3(BJ)": -2.73}, {"member": "Zn", "note": "Its flat form's atoms differ in height by 1.0 Å, so that form isn't a level layer.", "r²SCAN+rVV10": -0.36, "PBEsol": -0.47, "HSE06+D3(BJ)": -0.39}], "agreement": {"margin": 0.05, "all methods": {"on_each_member's_sign": {"agree": 18, "disagree": 0, "too_close_to_tell": 2}, "on_each_pair's_order": {"agree": 158, "disagree": 17, "too_close_to_tell": 15}}, "HSE06+D3(BJ) against r²SCAN+rVV10": {"on_each_member's_sign": {"agree": 19, "disagree": 0}, "on_each_pair's_order": {"agree": 150, "disagree": 10, "too_close_to_tell": 11}, "mean_difference": 0.129, "mean_absolute_difference_as_percent_of_the_mean_size": 16.4, "mean_absolute_difference_in_changes_between_members_as_percent_of_their_mean_size": 24.0}, "rev-vdW-DF2 against r²SCAN+rVV10": {"on_each_member's_sign": {"agree": 16, "disagree": 0, "too_close_to_tell": 2}, "on_each_pair's_order": {"agree": 144, "disagree": 3, "too_close_to_tell": 6}, "mean_difference": -0.0856, "mean_absolute_difference_as_percent_of_the_mean_size": 11.2, "mean_absolute_difference_in_changes_between_members_as_percent_of_their_mean_size": 16.1}, "PBEsol against r²SCAN+rVV10": {"on_each_member's_sign": {"agree": 11, "disagree": 0, "too_close_to_tell": 2}, "on_each_pair's_order": {"agree": 63, "disagree": 6, "too_close_to_tell": 9}, "mean_difference": -0.0677, "mean_absolute_difference_as_percent_of_the_mean_size": 20.4, "mean_absolute_difference_in_changes_between_members_as_percent_of_their_mean_size": 21.4}}}, {"quantity": "binding per atom, against lone adatoms, in eV", "methods_and_checks": ["Slab DFT in our DFT code, on the lowest flat and heaped clusters that a search with learned potentials and DFT found. Each semilocal method relaxed those, and any hybrid's or VASP's values are single points. A positive binding is a gain. One that breaks or much stretches a bond of the slab counts as reacted, and is used only where no other was found, or where most clusters react. A cluster is heaped if an atom sits on top of others, or stands over 1.2 Å above one and clearly further from the slab, so an upright one counts. Any other is called flat, and can be tilted, puckered or even three-dimensional. Either may be a saddle. This method missed our own marks against measurements. In r²SCAN+rVV10, dimers' binding on metals had a median error of 47% (0.09 eV; always guessing the measured median gives 34%), too strong in 6 of 14, with the right sign in 10 of 11 changes over 0.1 eV. Lone atoms' binding, nearly all on metals, had a median error of 26% (0.53 eV; always guessing the measured median gives 15%), too strong in 21 of 26, with the right sign in 48 of 62 changes over 0.1 eV. Whether the flat cluster of six is the lower gave the observed wetting in 50 of 59 pairs, and wrongly said 'wets' in 9 and 'does not wet' in 0, while guessing that metals alone are wetted gets 50. No nitride, silica or passivated face was among these. The search can miss a form's lowest cluster, and the slab, its mesh or a sheet's cell can be too small. A search of twice the effort from another seed, on 25 random pairs whose surface mostly stays intact, ended over 0.1 eV lower for 8 of 129 structures and as much higher for 1 (by at most 1.2 eV, or 11% of that one's binding against free atoms). It found 6 forms that the first hadn't, and missed 3. With a denser mesh (and a metal one layer thicker) or a wider sheet, the binding per atom of 12 clusters of four against free atoms moved by at most 0.09 eV (2%). Heaped less flat moved by at most 0.11 eV (10% of its mean size), but for one case whose new search missed the lowest heap, by 2.0 eV."], "members": [{"member": "Ag", "r²SCAN+rVV10": 1.18, "PBEsol": 1.31, "rev-vdW-DF2": 1.16, "HSE06+D3(BJ)": 1.14}, {"member": "Al", "note": "Its flat form's atoms differ in height by 0.9 Å, so that form isn't a level layer. A reacted structure lies 0.8 eV lower in r²SCAN+rVV10. Its own record lists doubts.", "r²SCAN+rVV10": 0.4, "PBEsol": 0.55, "rev-vdW-DF2": 0.4, "HSE06+D3(BJ)": 0.45}, {"member": "Au", "note": "Its flat form's atoms differ in height by 1.0 Å, so that form isn't a level layer. A reacted structure lies 0.6 eV lower in r²SCAN+rVV10. Its own record lists doubts.", "r²SCAN+rVV10": 1.42, "PBEsol": 1.58, "rev-vdW-DF2": 1.39, "HSE06+D3(BJ)": 1.42}, {"member": "Bi", "r²SCAN+rVV10": 1.47, "PBEsol": 1.76, "rev-vdW-DF2": 1.57, "HSE06+D3(BJ)": 1.46}, {"member": "Co", "note": "A reacted structure lies 0.8 eV lower in r²SCAN+rVV10. Its own record lists doubts.", "r²SCAN+rVV10": 0.99, "PBEsol": 0.93, "rev-vdW-DF2": 0.9, "HSE06+D3(BJ)": 0.94}, {"member": "Cu", "note": "Its own record lists doubts.", "r²SCAN+rVV10": 1.17, "PBEsol": 1.28, "rev-vdW-DF2": 1.22}, {"member": "Fe", "note": "Its flat form's atoms differ in height by 0.9 Å, so that form isn't a level layer. A reacted structure lies 0.5 eV lower in r²SCAN+rVV10. Its own record lists doubts.", "r²SCAN+rVV10": 1.01, "PBEsol": 1.53, "rev-vdW-DF2": 1.41, "HSE06+D3(BJ)": 0.62}, {"member": "In", "note": "Its flat form's atoms differ in height by 1.1 Å, so that form isn't a level layer.", "r²SCAN+rVV10": 0.38, "PBEsol": 0.53, "rev-vdW-DF2": 0.42, "HSE06+D3(BJ)": 0.46}, {"member": "Mg", "note": "Its flat form's atoms differ in height by 0.9 Å, so that form isn't a level layer. Its own record lists doubts.", "r²SCAN+rVV10": 0.37, "PBEsol": 0.39, "rev-vdW-DF2": 0.27, "HSE06+D3(BJ)": 0.42}, {"member": "Mn", "note": "Its flat form's atoms differ in height by 0.9 Å, so that form isn't a level layer. A reacted structure lies 0.8 eV lower in r²SCAN+rVV10. Its own record lists doubts.", "r²SCAN+rVV10": 0.69, "PBEsol": 1.1, "rev-vdW-DF2": 1.09, "HSE06+D3(BJ)": 0.64}, {"member": "Mo", "note": "Its flat form's atoms differ in height by 0.9 Å, so that form isn't a level layer. A reacted structure lies 1.1 eV lower in r²SCAN+rVV10. Its own record lists doubts.", "r²SCAN+rVV10": 2.23, "PBEsol": 2.7, "rev-vdW-DF2": 2.63, "HSE06+D3(BJ)": 2.03}, {"member": "Nb", "note": "Its flat form's atoms differ in height by 1.2 Å, so that form isn't a level layer. A reacted structure lies 1.8 eV lower in r²SCAN+rVV10. Its own record lists doubts.", "r²SCAN+rVV10": 1.87, "rev-vdW-DF2": 2.3, "HSE06+D3(BJ)": 1.84}, {"member": "Ni", "note": "Its own record lists doubts.", "r²SCAN+rVV10": 0.5, "PBEsol": 0.35, "rev-vdW-DF2": 0.35, "HSE06+D3(BJ)": 0.53}, {"member": "Pd", "note": "Its own record lists doubts.", "r²SCAN+rVV10": 0.26, "rev-vdW-DF2": 0.28, "HSE06+D3(BJ)": 0.19}, {"member": "Pt", "note": "Its flat form's atoms differ in height by 1.1 Å, so that form isn't a level layer. Its own record lists doubts.", "r²SCAN+rVV10": 0.5, "rev-vdW-DF2": 0.48, "HSE06+D3(BJ)": 0.4}, {"member": "Rh", "note": "Its own record lists doubts.", "r²SCAN+rVV10": 0.88, "PBEsol": 1.06, "rev-vdW-DF2": 1.02, "HSE06+D3(BJ)": 0.59}, {"member": "Ru", "note": "Its flat form's atoms differ in height by 0.9 Å, so that form isn't a level layer. A reacted structure lies 0.4 eV lower in r²SCAN+rVV10. Its own record lists doubts.", "r²SCAN+rVV10": 1.48, "rev-vdW-DF2": 1.89, "HSE06+D3(BJ)": 1.09}, {"member": "Sb", "r²SCAN+rVV10": 1.54, "PBEsol": 1.8, "rev-vdW-DF2": 1.61, "HSE06+D3(BJ)": 1.51}, {"member": "W", "note": "Its flat form's atoms differ in height by 0.9 Å, so that form isn't a level layer. A reacted structure lies 1.5 eV lower in r²SCAN+rVV10. Its own record lists doubts.", "r²SCAN+rVV10": 2.94, "PBEsol": 3.28, "rev-vdW-DF2": 3.2, "HSE06+D3(BJ)": 2.82}, {"member": "Zn", "note": "Its flat form's atoms differ in height by 1.0 Å, so that form isn't a level layer.", "r²SCAN+rVV10": 0.26, "PBEsol": 0.31, "rev-vdW-DF2": 0.1, "HSE06+D3(BJ)": 0.19}], "agreement": {"margin": 0.04, "all methods": {"on_each_member's_sign": {"agree": 20, "disagree": 0}, "on_each_pair's_order": {"agree": 161, "disagree": 15, "too_close_to_tell": 14}}, "rev-vdW-DF2 against r²SCAN+rVV10": {"on_each_member's_sign": {"agree": 20, "disagree": 0}, "on_each_pair's_order": {"agree": 171, "disagree": 8, "too_close_to_tell": 11}, "mean_difference": 0.107, "mean_absolute_difference_as_percent_of_the_mean_size": 15.3, "mean_absolute_difference_in_changes_between_members_as_percent_of_their_mean_size": 28.6}, "HSE06+D3(BJ) against r²SCAN+rVV10": {"on_each_member's_sign": {"agree": 19, "disagree": 0}, "on_each_pair's_order": {"agree": 155, "disagree": 5, "too_close_to_tell": 11}, "mean_difference": -0.0858, "mean_absolute_difference_as_percent_of_the_mean_size": 10.1, "mean_absolute_difference_in_changes_between_members_as_percent_of_their_mean_size": 18.0}, "PBEsol against r²SCAN+rVV10": {"on_each_member's_sign": {"agree": 16, "disagree": 0}, "on_each_pair's_order": {"agree": 105, "disagree": 6, "too_close_to_tell": 9}, "mean_difference": 0.189, "mean_absolute_difference_as_percent_of_the_mean_size": 19.8, "mean_absolute_difference_in_changes_between_members_as_percent_of_their_mean_size": 26.8}}}, {"quantity": "energy per atom over the bulk metal, in eV", "methods_and_checks": ["Slab DFT in our DFT code, on the lowest flat and heaped clusters that a search with learned potentials and DFT found. Each semilocal method relaxed those, and any hybrid's or VASP's values are single points. A positive binding is a gain. One that breaks or much stretches a bond of the slab counts as reacted, and is used only where no other was found, or where most clusters react. A cluster is heaped if an atom sits on top of others, or stands over 1.2 Å above one and clearly further from the slab, so an upright one counts. Any other is called flat, and can be tilted, puckered or even three-dimensional. Either may be a saddle. This method missed our own marks against measurements. In r²SCAN+rVV10, dimers' binding on metals had a median error of 47% (0.09 eV; always guessing the measured median gives 34%), too strong in 6 of 14, with the right sign in 10 of 11 changes over 0.1 eV. Lone atoms' binding, nearly all on metals, had a median error of 26% (0.53 eV; always guessing the measured median gives 15%), too strong in 21 of 26, with the right sign in 48 of 62 changes over 0.1 eV. Whether the flat cluster of six is the lower gave the observed wetting in 50 of 59 pairs, and wrongly said 'wets' in 9 and 'does not wet' in 0, while guessing that metals alone are wetted gets 50. No nitride, silica or passivated face was among these. The search can miss a form's lowest cluster, and the slab, its mesh or a sheet's cell can be too small. A search of twice the effort from another seed, on 25 random pairs whose surface mostly stays intact, ended over 0.1 eV lower for 8 of 129 structures and as much higher for 1 (by at most 1.2 eV, or 11% of that one's binding against free atoms). It found 6 forms that the first hadn't, and missed 3. With a denser mesh (and a metal one layer thicker) or a wider sheet, the binding per atom of 12 clusters of four against free atoms moved by at most 0.09 eV (2%). Heaped less flat moved by at most 0.11 eV (10% of its mean size), but for one case whose new search missed the lowest heap, by 2.0 eV."], "members": [{"member": "Ag", "r²SCAN+rVV10": 1.12, "PBEsol": 1.13, "rev-vdW-DF2": 0.99}, {"member": "Al", "note": "Its flat form's atoms differ in height by 0.9 Å, so that form isn't a level layer. A reacted structure lies 0.8 eV lower in r²SCAN+rVV10. Its own record lists doubts.", "r²SCAN+rVV10": 0.9, "PBEsol": 0.95, "rev-vdW-DF2": 0.81}, {"member": "Au", "note": "Its flat form's atoms differ in height by 1.0 Å, so that form isn't a level layer. A reacted structure lies 0.6 eV lower in r²SCAN+rVV10. Its own record lists doubts.", "r²SCAN+rVV10": 1.11, "PBEsol": 1.13, "rev-vdW-DF2": 1.0}, {"member": "Co", "note": "A reacted structure lies 0.8 eV lower in r²SCAN+rVV10. Its own record lists doubts.", "r²SCAN+rVV10": 1.8, "PBEsol": 2.02, "rev-vdW-DF2": 1.86}, {"member": "Cu", "note": "Its own record lists doubts.", "r²SCAN+rVV10": 1.43, "PBEsol": 1.43, "rev-vdW-DF2": 1.26}, {"member": "Fe", "note": "Its flat form's atoms differ in height by 0.9 Å, so that form isn't a level layer. A reacted structure lies 0.5 eV lower in r²SCAN+rVV10. Its own record lists doubts.", "r²SCAN+rVV10": 1.78, "PBEsol": 1.98, "rev-vdW-DF2": 1.81}, {"member": "Mg", "note": "Its flat form's atoms differ in height by 0.9 Å, so that form isn't a level layer. Its own record lists doubts.", "r²SCAN+rVV10": 0.59, "PBEsol": 0.67, "rev-vdW-DF2": 0.53}, {"member": "Mo", "note": "Its flat form's atoms differ in height by 0.9 Å, so that form isn't a level layer. A reacted structure lies 1.1 eV lower in r²SCAN+rVV10. Its own record lists doubts.", "r²SCAN+rVV10": 2.43, "PBEsol": 2.43, "rev-vdW-DF2": 2.32}, {"member": "Nb", "note": "Its flat form's atoms differ in height by 1.2 Å, so that form isn't a level layer. A reacted structure lies 1.8 eV lower in r²SCAN+rVV10. Its own record lists doubts.", "r²SCAN+rVV10": 2.1, "rev-vdW-DF2": 2.06}, {"member": "Ni", "note": "Its own record lists doubts.", "r²SCAN+rVV10": 1.59, "PBEsol": 1.69, "rev-vdW-DF2": 1.54}, {"member": "Pd", "note": "Its own record lists doubts.", "r²SCAN+rVV10": 1.46, "rev-vdW-DF2": 1.37}, {"member": "Pt", "note": "Its flat form's atoms differ in height by 1.1 Å, so that form isn't a level layer. Its own record lists doubts.", "r²SCAN+rVV10": 1.73, "rev-vdW-DF2": 1.67}, {"member": "Rh", "note": "Its own record lists doubts.", "r²SCAN+rVV10": 2.06, "PBEsol": 2.18, "rev-vdW-DF2": 2.05}, {"member": "Ru", "note": "Its flat form's atoms differ in height by 0.9 Å, so that form isn't a level layer. A reacted structure lies 0.4 eV lower in r²SCAN+rVV10. Its own record lists doubts.", "r²SCAN+rVV10": 2.47, "rev-vdW-DF2": 2.42}, {"member": "W", "note": "Its flat form's atoms differ in height by 0.9 Å, so that form isn't a level layer. A reacted structure lies 1.5 eV lower in r²SCAN+rVV10. Its own record lists doubts.", "r²SCAN+rVV10": 3.04, "PBEsol": 2.97, "rev-vdW-DF2": 2.84}, {"member": "Zn", "note": "Its flat form's atoms differ in height by 1.0 Å, so that form isn't a level layer.", "r²SCAN+rVV10": 0.95, "PBEsol": 0.95, "rev-vdW-DF2": 0.72}], "agreement": {"margin": 0.04, "all methods": {"on_each_member's_sign": {"agree": 16, "disagree": 0}, "on_each_pair's_order": {"agree": 114, "disagree": 1, "too_close_to_tell": 5}}, "rev-vdW-DF2 against r²SCAN+rVV10": {"on_each_member's_sign": {"agree": 16, "disagree": 0}, "on_each_pair's_order": {"agree": 114, "disagree": 1, "too_close_to_tell": 5}, "mean_difference": -0.0819, "mean_absolute_difference_as_percent_of_the_mean_size": 5.6, "mean_absolute_difference_in_changes_between_members_as_percent_of_their_mean_size": 11.7}, "PBEsol against r²SCAN+rVV10": {"on_each_member's_sign": {"agree": 12, "disagree": 0}, "on_each_pair's_order": {"agree": 63, "disagree": 0, "too_close_to_tell": 3}, "mean_difference": 0.0608, "mean_absolute_difference_as_percent_of_the_mean_size": 4.6, "mean_absolute_difference_in_changes_between_members_as_percent_of_their_mean_size": 12.1}}}]}